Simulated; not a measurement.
{"formula": "CaZr2F10", "space_group": "C2/c", "property": "phonon spectrum", "method": {"name": "harmonic phonons by finite displacements in r²SCAN", "program": "Our DFT code for the forces and phonopy 4.13 for the interpolation, with our own scripts for the force constants and sums", "known_error": "In our tests of r²SCAN, 11 of 136 crystals with a measured structure had an imaginary mode, and in 7 crystals whose lowest mode was at 20i to 73i cm⁻¹, VASP's lay within 9 cm⁻¹ of it."}, "notes": ["The LO–TO splitting is from Born charges and ε∞ found by perturbation theory in our DFT code with r²SCAN.", "The optical frequencies at Γ are without the shift of the longitudinal modes.", "The zone's boundary is listed only where a wave doubles the cell.", "A negative frequency is an imaginary one.", "Wavevectors q are in the reciprocal axes of the conventional cell. After ≡ comes the shortest equivalent one.", "The remaining notes are on the crystal's structure and ground state.", "The gap of a halide in r²SCAN is typically 25 to 35% too narrow, by our tests."], "caution": "Some of these results are doubtful; see the notes after them.", "values": {"has_imaginary_modes": true, "most_imaginary_frequency_cm-1": -22, "most_imaginary_at": "q = (1/3, 1, 1/3)", "highest_frequency_cm-1": 643, "optical_frequencies_at_gamma_cm-1": [-5, 47, 57, 74, 75, 75, 80, 90, 94, 100, 108, 111, 112, 124, 127, 136, 142, 145, 148, 148, 167, 168, 172, 182, 184, 185, 194, 195, 196, 198, 211, 213, 223, 230, 230, 233, 246, 250, 254, 268, 268, 277, 284, 293, 306, 318, 330, 332, 345, 346, 349, 355, 371, 389, 394, 415, 434, 436, 455, 455, 462, 467, 475, 481, 489, 498, 508, 516, 524, 530, 555, 611, 617, 622, 628], "highest_longitudinal_frequency_at_gamma_cm-1": 643, "frequencies_at_zone_boundary_cm-1": {"q = (1/2, 1/2, 1/2)": [-11, 43, 44, 53, 61, 77, 80, 87, 89, 94, 102, 104, 105, 108, 114, 115, 123, 127, 129, 137, 145, 154, 155, 163, 164, 174, 174, 180, 186, 195, 198, 200, 205, 210, 212, 218, 222, 222, 224, 246, 247, 258, 268, 275, 282, 282, 311, 314, 314, 326, 328, 345, 347, 352, 373, 378, 391, 397, 414, 416, 445, 448, 466, 471, 476, 477, 483, 497, 509, 517, 523, 530, 571, 582, 603, 608, 611, 621], "q = (1, 0, 0) ≡ (0, 1, 0)": [17, 29, 43, 46, 52, 57, 61, 63, 76, 82, 86, 88, 101, 102, 115, 116, 117, 127, 128, 138, 140, 163, 163, 164, 168, 169, 182, 184, 187, 196, 207, 209, 216, 221, 221, 224, 228, 232, 234, 245, 246, 249, 256, 266, 267, 290, 296, 312, 325, 327, 332, 346, 348, 357, 368, 376, 390, 390, 416, 433, 436, 446, 469, 470, 473, 482, 488, 503, 504, 512, 512, 526, 550, 585, 613, 624, 626, 637], "q = (1/2, 1/2, 0)": [22, 47, 54, 63, 73, 78, 79, 89, 92, 94, 98, 99, 102, 110, 112, 117, 122, 127, 130, 133, 141, 144, 148, 149, 167, 171, 176, 178, 183, 191, 201, 203, 210, 211, 218, 218, 225, 233, 239, 244, 255, 256, 262, 263, 278, 281, 308, 311, 318, 328, 333, 342, 348, 353, 369, 377, 396, 398, 413, 414, 449, 451, 465, 465, 475, 479, 482, 499, 517, 518, 525, 527, 541, 596, 603, 612, 617, 622], "q = (1, 0, 1/2) ≡ (0, 1, 1/2)": [22, 22, 47, 47, 52, 52, 74, 74, 85, 85, 95, 95, 100, 100, 109, 109, 118, 118, 138, 138, 148, 148, 162, 162, 174, 174, 184, 184, 194, 194, 205, 205, 210, 210, 221, 221, 232, 232, 236, 236, 246, 246, 263, 263, 284, 284, 298, 298, 322, 322, 339, 339, 361, 361, 373, 373, 401, 401, 422, 422, 437, 437, 460, 460, 474, 474, 487, 487, 512, 512, 521, 521, 583, 583, 614, 614, 635, 635], "q = (0, 0, 1/2)": [29, 29, 37, 37, 61, 61, 65, 65, 88, 88, 93, 93, 99, 99, 109, 109, 123, 123, 135, 135, 145, 145, 155, 155, 176, 176, 178, 178, 199, 199, 205, 205, 213, 213, 224, 224, 231, 231, 238, 238, 257, 257, 262, 262, 272, 272, 313, 313, 319, 319, 338, 338, 347, 347, 369, 369, 402, 402, 416, 416, 436, 436, 469, 469, 472, 472, 490, 490, 511, 511, 523, 523, 595, 595, 614, 614, 631, 631]}, "dispersion_cm-1": {"(ζ, 0, 0)": {"ζ = 0": [0, 0, 0, 11, 47, 57, 74, 75, 75, 80, 90, 94, 100, 108, 111, 113, 127, 130, 136, 143, 145, 148, 148, 167, 168, 172, 183, 184, 185, 194, 195, 196, 211, 213, 218, 223, 230, 233, 235, 246, 253, 254, 268, 268, 277, 293, 304, 306, 327, 330, 332, 345, 346, 350, 355, 371, 389, 394, 415, 434, 453, 455, 462, 465, 467, 475, 481, 498, 504, 508, 516, 530, 555, 611, 614, 622, 628, 632], "ζ = 1/2*": [21, 48, 57, 62, 74, 78, 78, 88, 92, 96, 96, 98, 103, 105, 114, 115, 125, 128, 131, 133, 142, 143, 148, 149, 163, 172, 174, 178, 185, 192, 200, 207, 207, 212, 212, 223, 226, 233, 240, 242, 255, 258, 258, 266, 278, 281, 310, 310, 317, 327, 334, 341, 349, 353, 367, 378, 396, 398, 412, 415, 448, 450, 464, 469, 472, 481, 483, 500, 514, 520, 524, 525, 542, 598, 600, 613, 618, 620], "ζ = 1": [17, 29, 43, 46, 52, 57, 61, 63, 76, 82, 86, 88, 101, 102, 115, 116, 117, 127, 128, 138, 140, 163, 163, 164, 168, 169, 182, 184, 187, 196, 207, 209, 216, 221, 221, 224, 228, 232, 234, 245, 246, 249, 256, 266, 267, 290, 296, 312, 325, 327, 332, 346, 348, 357, 368, 376, 390, 390, 416, 433, 436, 446, 469, 470, 473, 482, 488, 503, 504, 512, 512, 526, 550, 585, 613, 624, 626, 637]}, "(0, ζ, 0)": {"ζ = 0": [-5, 0, 0, 0, 47, 59, 74, 75, 75, 80, 90, 94, 100, 109, 111, 112, 124, 127, 137, 142, 148, 148, 150, 168, 172, 178, 183, 184, 192, 194, 195, 196, 198, 211, 213, 230, 230, 233, 246, 248, 250, 255, 268, 268, 277, 284, 293, 316, 318, 330, 338, 345, 346, 349, 371, 373, 389, 394, 415, 434, 436, 455, 462, 467, 475, 481, 489, 497, 508, 515, 516, 524, 530, 602, 617, 622, 628, 632], "ζ = 1/2*": [5, 20, 25, 43, 48, 61, 62, 71, 74, 83, 90, 91, 100, 104, 111, 116, 123, 124, 131, 140, 142, 151, 163, 168, 168, 172, 184, 185, 191, 194, 197, 202, 206, 216, 216, 226, 227, 239, 241, 244, 247, 254, 259, 267, 271, 291, 292, 317, 321, 328, 331, 341, 346, 367, 367, 369, 389, 392, 416, 432, 437, 449, 467, 467, 477, 478, 489, 500, 506, 514, 514, 525, 540, 595, 615, 624, 625, 635], "ζ = 1": [17, 29, 43, 46, 52, 57, 61, 63, 76, 82, 86, 88, 101, 102, 115, 116, 117, 127, 128, 138, 140, 163, 163, 164, 168, 169, 182, 184, 187, 196, 207, 209, 216, 221, 221, 224, 228, 232, 234, 245, 246, 249, 256, 266, 267, 290, 296, 312, 325, 327, 332, 346, 348, 357, 368, 376, 390, 390, 416, 433, 436, 446, 469, 470, 473, 482, 488, 503, 504, 512, 512, 526, 550, 585, 613, 624, 626, 637]}, "(0, 0, ζ)": {"ζ = 0": [-5, 0, 0, 0, 47, 57, 74, 75, 76, 80, 90, 94, 100, 108, 111, 112, 124, 127, 136, 145, 148, 148, 151, 167, 168, 172, 183, 184, 185, 194, 195, 196, 211, 213, 223, 229, 230, 233, 244, 246, 250, 254, 268, 268, 277, 292, 293, 306, 329, 330, 332, 345, 346, 349, 355, 371, 393, 394, 415, 434, 436, 455, 462, 464, 467, 475, 481, 498, 508, 516, 520, 530, 555, 611, 613, 622, 628, 634], "ζ = 1/4*": [15, 20, 35, 46, 46, 57, 66, 67, 77, 81, 88, 94, 99, 108, 110, 116, 118, 133, 135, 142, 145, 148, 153, 157, 171, 177, 181, 182, 184, 192, 202, 203, 214, 219, 221, 225, 228, 232, 243, 244, 251, 256, 265, 266, 274, 279, 307, 308, 323, 328, 331, 343, 344, 352, 360, 372, 396, 398, 412, 432, 436, 439, 465, 469, 471, 474, 483, 499, 505, 515, 518, 528, 570, 611, 612, 620, 625, 634], "ζ = 1/2": [29, 29, 37, 37, 61, 61, 65, 65, 88, 88, 93, 93, 99, 99, 109, 109, 123, 123, 135, 135, 145, 145, 155, 155, 176, 176, 178, 178, 199, 199, 205, 205, 213, 213, 224, 224, 231, 231, 238, 238, 257, 257, 262, 262, 272, 272, 313, 313, 319, 319, 338, 338, 347, 347, 369, 369, 402, 402, 416, 416, 436, 436, 469, 469, 472, 472, 490, 490, 511, 511, 523, 523, 595, 595, 614, 614, 631, 631]}}, "density_of_states": {"bin_width_cm-1": 40, "percent_of_modes": [2, 7, 11, 9, 9, 11, 8, 5, 7, 5, 3, 7, 6, 3, 2, 5, 0], "percent_imaginary": 0.4}, "mean_frequency_cm-1": null, "zero_point_energy_meV_per_atom": null, "vibrational_entropy_J_per_K_mol_atoms": null, "isochoric_heat_capacity_J_per_K_mol_atoms": null}, "structure": {"cell": {"a": 5.582, "b": 15.822, "c": 8.809, "beta": 106.37}, "sites": [["Ca", "4e", 0, 0.0709, 0.25], ["Zr", "8f", 0.1821, 0.3508, 0.0742], ["F", "4e", 0, 0.3245, 0.25], ["F", "4e", 0, 0.8101, 0.25], ["F", "8f", 0.1206, 0.2167, 0.0673], ["F", "8f", 0.1529, 0.3654, 0.5786], ["F", "8f", 0.1883, 0.0656, 0.0546], ["F", "8f", 0.2389, 0.4551, 0.2064]], "relaxed_in": "r²SCAN", "starting_structure": "a guess, made by putting other elements into another crystal's structure, and relaxing or resizing it with learned potentials"}, "ground_state": {"method": "r²SCAN", "program": "our DFT code", "energy_above_hull_meV_per_atom": 36, "magnetic_order": "none"}, "notes_on_the_results": {"notes": ["The force constants are from frozen waves at 6 distinct wavevectors, on a superlattice that is at least 11 Å across. One more wave was calculated, where the interpolation was imaginary.", "There are imaginary modes at 3 of the 7 wavevectors that were calculated. The lowest calculated mode is 22i cm⁻¹ at q = (1/3, 1, 1/3). It has 71% of its kinetic energy on F, 18% on Zr and 10% on Ca. F moves furthest. So the crystal would probably distort at 0 K, unless zero-point motion prevents it. Heat can make such a structure stable, which harmonic phonons can't show.", "The sums over the modes don't count as values, since they need every mode to be real. With every imaginary mode, which is 0.4% of all, taken as a real one of the same size, the sums over the zone give a mean frequency of 278 cm⁻¹, a zero-point energy of 51.7 meV per atom, and at 298 K an entropy of 25.7 and a heat capacity of 20.9 J/(K·mol of atoms). The lowest gap in the spectrum runs from 379 to 389 cm⁻¹.", "The dispersion's lines are in the reciprocal axes of the conventional cell, and run from Γ up to the wave that doubles the primitive cell. A point with * is interpolated, which is least sure for the lowest branches, and can make a real mode imaginary. At ζ = 0 the longitudinal modes have their shift for that direction. Here the interpolation may well make the lowest modes too soft."]}, "run_times": {"this_property": ["Our DFT code, r²SCAN single point, 43 runs (26 atoms, 24 k-points): 20 to 30 s each on 4 vCPUs (Intel Xeon), summing to 19 min.", "Our DFT code, r²SCAN single point, 179 runs: from 8 s (52 atoms, 12 k-points) to 34 s (78 atoms, 2×2×2 k-mesh) on 16 vCPUs, summing to 42 min.", "Our DFT code, r²SCAN DFPT permittivity and Born charges with their ground state (26 atoms, 24 k-points, further k-points of its own for the field's response): 19 s on 16 vCPUs (AMD EPYC).", "phonopy, phonon spectrum and thermal properties from given force constants (26 atoms): 13 s on 4 vCPUs (AMD EPYC).", "phonopy, phonon density of states from given force constants (26 atoms): 5 s on 4 vCPUs (AMD EPYC).", "phonopy, phonon dispersion from given force constants (26 atoms): 2 s on 4 vCPUs (AMD EPYC).", "Together these used 12 vCPU-hours."]}}